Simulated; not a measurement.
{"property": "local vibrational modes of a defect", "host": "crystalline InGaZnO₄, with Ga and Zn ordered in rows", "formula": "InGaZnO4", "defect": "a vacancy of In paired with an interstitial H", "symbol": "v_In–H_i", "charge": "-2", "space_group_of_the_host": "P2/m", "series": ["Local modes of an interstitial H paired with another defect, in crystalline InGaZnO₄, with Ga and Zn ordered in rows", "Local modes of v_In–H_i in crystalline InGaZnO₄, with Ga and Zn ordered in rows, by charge", "Local modes of v_In–H_i(-2) across hosts"], "method": "Every value is calculated by DFT, and not measured, in the plane-wave PAW program VASP 6.6.1, and is in the meta-GGA r²SCAN unless it's under another method's name. The cell has 84 sites, on the lattice of r²SCAN in our DFT code, with one mean-value k-point, a cutoff of 500 eV and the PAW files Ga_d_GW, H_GW, In_d, O_GW_new and Zn_GW. Its charge has a uniform background, and its forces no correction for that. Each run began with a rough one in PBEsol, from neutral atoms, whose mismatch in charge can set off a BRMIX warning there. The form and spin that it starts from were the lowest at this charge in HSE06, in a search of many sites, shapes and spins in our DFT code, on an earlier build, in which this charge is stable for some Fermi levels. That leaves out states whose carrier spreads into the host's bands. Such a search misses a lower form in about 4% of cases. r²SCAN relaxed that start, and moved the light atom (H#1) by ±0.02 Å along three axes. The other force constants began as the perfect supercell's in r²SCAN, with guessed springs for new bonds. Those that a local mode needs were then calculated, by further moves along it, until at least 95% of it lay along calculated moves. That analysis is by our own code. To compare methods, the screened hybrid HSE06 and the GGAs PBEsol and RPBE were each set to relax the defect in that cell, and to move it there along the highest of those modes, up to three (only the highest of a degenerate set), allowing for a small change in their shape. All keep that one lattice. Each method's own would change its values. A stretch's anharmonic levels solve Schrödinger's equation on r²SCAN's curve along that mode alone. That leaves out its coupling to bends, rotation and the neighbours' own motion, which matters most for H between two atoms or in a strong hydrogen bond. There is no dispersion term, spin–orbit coupling, temperature or zero-point expansion of the lattice.", "lab_check": "For modes of H, r²SCAN passed a check against 43 measured lines, mostly stretches, in Si, Ge, III–V and II–VI compounds and oxides. Taking the anharmonic fundamental where one is given, it was 3.3% off on average and 12% at worst, and its changes between defects in one host were 15% off, with the right sign in all 61 that were over 3%. Ten of those stretches have only a harmonic value, which was 5% too high on average. With the same anharmonic shifts, HSE06 was about 4% off (mostly too high), PBEsol 6% (mostly too low) and RPBE 3%. Over both H and heavier atoms, 45 isotope shifts were 4.6% off. Most of the measured lines were read in abstracts, reviews and tables, and no mode in a gap of the host's bands was among them.", "known_error": "In 95 defects in oxides, nitrides and other crystals with wide gaps, a cell of about twice this size changed local modes by 0.5% on average and 2.6% at most, but for one that relaxed otherwise. A 2×2×2 k-mesh changed those of about 120 defects by 0.2% on average and 3% at most. Harder PAW files at 950 eV changed 115 defects' modes by 0.5% on average and 7% at most. Moving every atom changed three defects' by at most 0.2%. A mode near a band's edge can count as local in one cell and not in another, and one can be missed if it's weakly localised, above all in a gap, or if it lies mostly on a displaced neighbour. Under 1,000 cm⁻¹ HSE06's values, which come from its forces, are now and then rough. ", "definitions": "A local mode here lies outside the perfect crystal's phonon bands (over 1% above their top, or in a gap and 2.5% clear of them), and has at least 30% of its kinetic energy on the light atoms and their neighbours. The defect's other atoms may have modes of their own, which are given apart, and only where they were calculated and lie over 2% above the bands. The point group is that of the atoms within about 3 Å of the defect, to 0.05 Å. Modes that it makes degenerate are given as one, at their mean, since the cell's shape and its k-points can split them, and can lower the point group too. Wavenumbers are harmonic unless they're called anharmonic, and are for each element's commonest isotope. Whether a mode shows in infrared absorption or Raman scattering isn't calculated. A light atom's force constants and own wavenumbers are with every other atom held, along its three principal axes, and aren't lines of a spectrum. Its quartiles are those of the wavenumbers among which its kinetic energy along that axis is shared once all atoms move. Inside the host's bands these are rough, since they rest mostly on the perfect crystal's force constants, and are no sharp lines. A small v is a vacancy.", "structure_in_r²SCAN": {"shape": "One H lies between the sites, with 1 O at 0.98 Å. A 6-fold site of In is empty, 1.18 Å from the H.", "point_group": "Cs", "atoms_Å": {"H#1": "0.000 0.000 0.000", "O#2": "-0.802 -0.467 -0.304"}, "largest_force_left_eV/Å": 0.004}, "electrons_in_r²SCAN": {"net_spin_μB": 0, "least_gap_within_one_spin_at_the_k_point_eV": 2.78, "energies_of_other_net_spins_above_it_unrelaxed_eV": {"2 μB": 2.88}}, "top_of_the_host's_phonon_bands_in_r²SCAN": "697 cm⁻¹, from the force constants of a perfect cell of 168 sites. Those lack the long-range field of the longest longitudinal optical waves, which may lie higher, or in a gap. Without that field a gap among the optical bands can also close, and a mode in it then isn't listed.", "local_modes": [{"r²SCAN_wavenumber_cm⁻¹": 3590, "degeneracy": 1, "lies": "415% above the host's phonon bands", "motion": "It mainly stretches O#2–H#1.", "shares_of_its_kinetic_energy": {"H#1": 0.94, "O#2": 0.06}, "moves_for_a_longest_of_1": {"H#1": "0.82 0.48 0.31", "O#2": "-0.05 -0.03 -0.02"}, "changes_of_bonds_with_those_moves": {"H#1–O#2": 1.06}, "isotopes_in_r²SCAN": [{"change": "D in place of H at H#1", "wavenumber_cm⁻¹": 2613, "shift_cm⁻¹": -977.1, "ratio_of_H's_to_D's": 1.374}, {"change": "¹⁸O in place of ¹⁶O at O#2", "wavenumber_cm⁻¹": 3578, "shift_cm⁻¹": -11.7}], "anharmonic_in_r²SCAN": {"fundamental_cm⁻¹": 3423, "change_from_the_harmonic_%": -4.7, "first_overtone_cm⁻¹": 6672, "fundamental_with_D_cm⁻¹": 2525, "ratio_of_H's_to_D's": 1.356, "change_in_O#2–H#1_in_Å_and_energy_in_eV": ["-0.253 2.875", "-0.127 0.494", "0.000 0.000", "0.127 0.272", "0.253 0.836", "0.380 1.466", "0.507 2.060"]}, "by_method_cm⁻¹": {"r²SCAN": 3590, "HSE06": 3681, "PBEsol": 3460, "RPBE": 3522}, "methods'_range_as_%_of_their_mean": 6.2}, {"r²SCAN_wavenumber_cm⁻¹": 840, "degeneracy": 1, "lies": "20% above the host's phonon bands", "motion": "H#1 moves across its bond to O#2: a bend, or wag.", "shares_of_its_kinetic_energy": {"H#1": 0.88, "O#2": 0.09}, "moves_for_a_longest_of_1": {"H#1": "-0.13 -0.38 0.92", "O#2": "0.01 0.03 -0.07"}, "isotopes_in_r²SCAN": [{"change": "D in place of H at H#1", "no_value": "It then mixes with other modes, or no longer counts as local."}, {"change": "¹⁸O in place of ¹⁶O at O#2", "wavenumber_cm⁻¹": 836, "shift_cm⁻¹": -4.0}], "by_method_cm⁻¹": {"r²SCAN": 840, "HSE06": 836, "PBEsol": 809, "RPBE": 832}, "methods'_range_as_%_of_their_mean": 3.8}, {"r²SCAN_wavenumber_cm⁻¹": 829, "degeneracy": 1, "lies": "19% above the host's phonon bands", "motion": "H#1 moves across its bond to O#2: a bend, or wag.", "shares_of_its_kinetic_energy": {"H#1": 0.89, "O#2": 0.07}, "moves_for_a_longest_of_1": {"H#1": "-0.56 0.79 0.25", "O#2": "0.04 -0.06 -0.02"}, "isotopes_in_r²SCAN": [{"change": "D in place of H at H#1", "no_value": "It then mixes with other modes, or no longer counts as local."}, {"change": "¹⁸O in place of ¹⁶O at O#2", "wavenumber_cm⁻¹": 825, "shift_cm⁻¹": -3.3}], "by_method_cm⁻¹": {"r²SCAN": 829, "HSE06": 843, "PBEsol": 793, "RPBE": 808}, "methods'_range_as_%_of_their_mean": 6.0}], "light_atoms_in_r²SCAN": [{"atom": "H#1", "neighbours_Å": {"O#2": 0.976}, "principal_axes": [{"axis": "-0.82 -0.48 -0.31", "force_constant_eV/Å²": 45.0, "own_wavenumber_cm⁻¹": 3485, "quartiles_cm⁻¹": [3590, 3590, 3590]}, {"axis": "-0.07 -0.45 0.89", "force_constant_eV/Å²": 2.4, "own_wavenumber_cm⁻¹": 805, "quartiles_cm⁻¹": [840, 840, 840]}, {"axis": "-0.57 0.75 0.34", "force_constant_eV/Å²": 2.34, "own_wavenumber_cm⁻¹": 795, "quartiles_cm⁻¹": [830, 830, 830]}], "harmonic_zero_point_energy_saved_by_D_meV": 90}], "bonds_by_method_Å": {"H#1–O#2": {"r²SCAN": 0.976, "HSE06": 0.971, "PBEsol": 0.989, "RPBE": 0.982}}, "host_crystal": {"primitive_cell_Å": ["6.6346 0.0248 0.0275", "-1.6479 2.8543 0.0000", "1.6985 0.9806 8.6074"], "supercell_matrices": {"84 sites": [[1, 2, -1], [0, -2, -1], [-1, 2, 0]]}}, "run_times": ["r²SCAN relaxation, force constants and local modes, in VASP, in the small cell (84 atoms): 3,946 s on 16 vCPUs (AMD EPYC).", "HSE06 relaxation and displacements, in VASP, in the small cell (84 atoms): 4,115 s on 32 vCPUs (Intel Xeon).", "PBEsol relaxation and displacements, in VASP, in the small cell (84 atoms): 906 s on 16 vCPUs (AMD EPYC).", "RPBE relaxation and displacements, in VASP, in the small cell (84 atoms): 683 s on 16 vCPUs (Intel Xeon).", "r²SCAN single point at another spin, in VASP, in the small cell (84 atoms): 546 s on 16 vCPUs (AMD EPYC)."]}